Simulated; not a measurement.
{"film": "amorphous In–Ga–Zn oxide (In:Ga:Zn = 3:2:1)", "defect": "an added N₂ molecule", "series": "N₂ molecules in amorphous In–Ga–Zn oxide (In:Ga:Zn = 3:2:1), from site to site", "method": "Plane-wave PAW DFT in our DFT code, at the one k-point (¼, ¼, ¼) and at the film's own fixed lattice. r²SCAN found the structures, with the middle of a smooth cutoff at 330 eV in the searches and then at 540 eV. HSE06, DD-PBE0 and HISS are single points at those structures, at 510 eV. DD-PBE0 has 1/ε∞ = 0.267 of exact exchange, by the film's calculated ε∞, and HISS is a double range-separated hybrid. An even number of electrons was relaxed without spin, and then tested for a lower magnetic state in r²SCAN, but not in the hybrids. \"HSE06, relaxed\" is no single point, but has each structure converged again in HSE06. At each charge DFT relaxed starting structures about the site. Where a first round of those gave a form of the wanted sort, with an even number of electrons, a learned potential proposed more. The lowest form of that sort was taken, which needn't be the lowest in the cell. Where hops were searched, it then settled, step by step, into any lower minimum that it reaches with its charge kept, either over less than 0.2 eV or, if that minimum is no hop away, by a way no higher than its lowest hop. The film wasn't annealed about it. Only whole, neutral N₂ was searched. The first starts lay within about 3.5 Å of the chosen O, and were followed wherever they relaxed to. No dispersion correction was added, which would lower a molecule's energy in the film. Its turning and rattling are treated as harmonic vibrations, which is crude in a wide void. A formation energy counts from the free molecule at rest. The edges are from a 2×2×2 mesh through Γ. Electrons that spread over more than a quarter of the atoms are the band's, and give no value. Atoms' charges and spins, lengths and harmonic wavenumbers are r²SCAN's, the last with all but the defect's own atoms held. A free energy adds the ideal gases, those atoms' modes and an O₂'s spin states, less the chosen O's three modes for each O of the film that those atoms include or replace, and no other change in the film's vibrations or edges. To see whether the glass itself had relaxed, each of r²SCAN's forms was undone and relaxed, which can miss a gain. A form one hop away wasn't, and may include one. It's the end of a hop that was recorded, and others may end lower. In, Ga and Zn count as bonded to O, F or N within 2.65, 2.35 and 2.5 Å, and to Cl within 0.35 more. Two anions are bonded within 2.1 Å, or 2.3 with Cl. A metal's count of O leaves out an added O₂. Its bond to O is broken or made if it passes that length by 0.15 Å on both sides. Coordinates are in Å from the middle of the defect's anions, or from the O that has most of a lone hole, as are a form's distances to the chosen site and to other forms. The film's change leaves out any atom that is added or taken out, with its bonds.", "film's_making": "The film is modelled by 8 cubic, periodic and stoichiometric cells of 174 atoms, with no surface and no hydrogen of their own. A learned potential cooled each from a melt, at 10 K/ps from 1,900 to 700 K, at no pressure. r²SCAN relaxed the cells to zero pressure, though a cube keeps a shear stress of about 1 GPa, and aged them: it put a vacancy (neutral, and +2) or a proton at each O, or a hydride beside each metal atom, relaxed, undid that and relaxed again, and kept any form that was over 0.04 eV lower with no O–O or metal–metal bond. A wider search can still find lower ones. A sputtered or ALD film isn't made so, and its structure may differ.", "known_errors": "At 30 sites of ten such defects in three compositions, r²SCAN's search was repeated with up to twice the starts and other random shakes. Of their 55 forms, 51 kept their energy within 0.05 eV. The other four differed by 0.3 to 0.5 eV (20 to 35% of r²SCAN's mean gap), two each way, so a search can miss a lower form. In cells four times as large, relaxed again in r²SCAN at the lower cutoff and with no new search, 55 formation energies moved by 0.13 eV, and 39 levels by 0.12 (root mean squares; both about 9% of that gap). Those of charged added O, of two holes and of two trapped electrons moved by up to 0.5. At the same structures, 16 r²SCAN levels differed in VASP by 0.04 eV, and 47 formation energies by 0.08 (root mean squares; 3 and 6% of that gap).", "lab_check": "No energy or level of this defect in an amorphous film was compared with a measurement, so those and their trends with composition are unchecked.", "cell": {"atoms": "In36 Ga24 Zn12 O102", "side_Å": 13.08, "film's_density_g/cm³": 6.15}, "site": "cell 2, site 89, an O that was chosen beside its cell's widest void", "cell's_gap_eV": {"r²SCAN": 1.1, "HSE06": 2.18, "DD-PBE0": 3.04, "HISS": 3.07, "HSE06, relaxed": 2.29}, "charges": [{"charge": "0", "starting_structures": "27", "it_is": "an N₂ molecule", "bonds": ["N–N at 1.093 Å"], "its_anions": [{"atom": "N", "its_metals_(and_how_many_O_each_has)": "none", "Bader_charge_e": -0.03}, {"atom": "N", "its_metals_(and_how_many_O_each_has)": "none", "Bader_charge_e": -0.03}], "from_the_chosen_site_Å": 2.77, "film's_change": {"furthest_move": "O by 0.24 Å"}, "atoms_within_3.5_Å_xyz": "N -0.35 0.35 -0.24; N 0.35 -0.35 0.24; O -2.29 -1.48 -0.99; O -1.04 -1.83 2.07; O 0.37 1.37 -2.65; O 2.98 0.21 -0.64; O -0.03 0.80 3.05; Ga -0.10 2.75 -1.55; O 2.17 1.74 1.64; O 1.94 -1.99 -1.68; O -0.31 3.26 0.27; Zn -2.05 -2.50 0.62; In 1.96 0.02 2.77; O -3.25 1.14 -0.26", "its_own_atoms'_wavenumbers_cm⁻¹": [2399, 246, 187, 153, 139, 91], "formation_energy_eV": {"r²SCAN": 0.31, "HSE06": 0.63, "DD-PBE0": 0.61, "HISS": 0.51, "HSE06, relaxed": 0.62}, "to_add_for_a_free_energy_eV": {"against": "1 bar of N₂", "100 °C": 0.57}}], "repeats": [{"method": "r²SCAN in VASP 6.6.1, with its usual PAW potentials (In_d, Ga_d, Zn, O and N), at 600 eV and at the same k-point and structures. Where a filled level lies within 0.5 eV of the conduction edge, the lower of a singlet and a triplet is taken. A charged cell's PBEsol start warns of BRMIX, as it begins from neutral atoms. The gases, the alignment, the gap and the edge are VASP's own, the last two from a run at Γ alone.", "cell's_gap_eV": 1.07, "formation_energy_by_charge_eV": {"0": 0.32}}], "note_on_the_runs": "A run of rough relaxations has up to four, with the time of all and the steps of the longest.", "run_times": ["rough r²SCAN relaxations of a search, in our DFT code, 8 runs (174 to 176 atoms): 86 to 2,555 s each on 4 vCPUs (AMD EPYC, Intel Xeon).", "relaxations with a learned potential, and not DFT (176 atoms): 9 s on one shared H100.", "r²SCAN relaxation and single point, in our DFT code, 2 runs (174 to 176 atoms): 163 to 240 s each on 8 vCPUs (AMD EPYC).", "single points in HSE06, DD-PBE0, HISS, with the search for lower states, in our DFT code (176 atoms): 41 s on one H100.", "HSE06 relaxation and single point, in our DFT code (176 atoms): 27 s on one H100.", "r²SCAN force constants by finite differences, in our DFT code, 2 runs (174 to 176 atoms): 271 to 499 s each on 8 vCPUs (AMD EPYC).", "the molecule N₂ in each method, with its modes, in our DFT code (2 atoms): 489 s on 8 vCPUs (Intel Xeon).", "rough r²SCAN relaxations of a search, in our DFT code (174 atoms): 60 s on 8 vCPUs (AMD EPYC).", "single points in HSE06, DD-PBE0, HISS, with the search for lower states, in our DFT code (174 atoms): 42 s on one H200.", "HSE06 relaxation and single point, in our DFT code (174 atoms): 20 s on one H200.", "single points in r²SCAN, HSE06, DD-PBE0, HISS, with the search for lower states, in our DFT code (174 atoms): 122 s on one H200.", "single points in HSE06, with the search for lower states, in our DFT code (174 atoms): 36 s on one H200."]}